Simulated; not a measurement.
{"material": "Im-3m Fe(110) on I4/mmm Sm₂O₂Te(103)", "family": "metals on semiconductors and insulators", "design": {"substrate": "Sm2O2Te", "film": "Fe", "fit": 1}, "method": "One abrupt interface between two stoichiometric slabs in vacuum, at 0 K, with the film strained to the substrate. Indices are on the axes of each space group's standard setting. Each crystal was relaxed beforehand in r²SCAN+rVV10 in VASP. The learned potential PET-MAD ranked its faces and endings, and with D3 chose the arrangement, and but for magnetic metals and some other magnets set the film's thinning and inner displacements and each slab's far face, which DFT holds as they are. r²SCAN+rVV10 in our DFT code (PAW, 480 eV, dipole correction) relaxed up to 6 Å on each side of the interface, and the same atoms of each slab alone, for up to three pairs of endings. The values are those of the pair with the highest work of separation less the cost of its two cuts, which is the potential's less what the bare slabs gain in DFT. Band edges are those of the unstrained bulk crystals in HSE06, plus any spin–orbit shift from r²SCAN in VASP, lined up by the atoms' potentials in each slab's middle, and followed to the interface along any field there.", "check_against_measurements": {"summary": "The barriers were compared with published measurements on 249 pairs, whatever face was measured and with a pair's two barriers related by its measured gap, and were 0.45 eV off for electrons and 0.53 for holes (root mean square), with the largest misses on wide gaps. Their differences between two substrates under one metal beat predicting none, though for electrons only narrowly without the gaps of over 5 eV, but those between two metals on one substrate didn't: they were 0.44 eV off against 0.38, though 70% of those measured at 0.2 eV or more had the right sign. The works were compared with those of 62 pairs, mostly from liquid drops on ceramics or glass and then raised by 28% (the median by which the solid metals' calculated surface energies exceed their liquids' measured surface tensions), and were 0.76 J/m² too high on average, most of all on nitrides, SiC and diamond, and their differences were worse than predicting none (1.04 against 0.54 J/m²). The dipole is unchecked. Where two metals' barriers were calculated to differ by 0.65 eV or more, the measured difference was typically a third of that, so a ranking of metals is the calculation's, and may not hold in real contacts. The 25 electron barriers that were calculated at 0.6 eV or less, with 1.5 eV or more for holes, were 0.5 eV too low on average. About a fifth of the library was added after this comparison: most of its magnets, ordered alloys and semimetals, every crystal of over 24 atoms, and those with Pr, Nd or a noble gas. Eleven electron barriers with those metals, seven of them Cr's, were then 0.77 eV off, or 0.43 without Cr on BN, which was 2.2 eV too low. Three more were stopped unfinished.", "properties": {"electron barrier": {"bar": "missed, with an error in a change of substrate of 0.63 eV, against a bar of 0.40 and 1.31 for predicting no change", "least_change_taken_as_resolved": "0.65 eV"}, "hole barrier": {"bar": "missed, with an error in a change of substrate of 0.80 eV, against a bar of 0.40 and 1.71 for predicting no change", "least_change_taken_as_resolved": "0.8 eV"}}, "failed": {"a barrier's change between two metals on one substrate": "an error of 0.44 eV, against a bar of 0.40 and 0.38 for predicting no change", "work of separation": "an error in a change of 1.04 J/m², against a bar of 0.45 and 0.54 for predicting no change"}}, "known_limit": "Against measurements of liquid metals on crystals with a gap, this method's works of separation did worse than predicting no change. They are those of ideal, clean faces, and can be many times the measured ones, above all on diamond, SiC and nitrides. Where our DFT code holds a lanthanide's 4f shell in the core, it uses pslibrary's PAW files with an added f projector. That projector was set by agreement with VASP, so a repeat in VASP isn't wholly independent.", "warnings": ["The 4f electrons of Sm are held in the core, as for a trivalent atom, by pslibrary's PAW files with an added f projector that was set by agreement with VASP.", "Nothing tests how far the two crystals would react in time, or whether this interface could be grown. Other faces, endings or oxygen contents can give very different values."], "substrate": {"formula": "Sm2O2Te", "space_group": "I4/mmm", "lattice_lengths_A": [3.991, 3.991, 12.676], "face": "(103)", "cells_in_the_ending": 1, "outer_planes_before_relaxing": "O, Sm₂Te at 0.7 Å, O at 1.5 Å, O at 2.9 Å", "on_the_relaxed_bare_face": "each element's outermost atom lies at a depth of 0.0 Å for O, 0.7 Å for Te and 0.7 Å for Sm", "hse06_gap_eV": 2.03, "r2scan_rvv10_gap_without_spin_orbit_coupling_eV": 1.81, "spin_orbit_coupling_included": true, "bare_ionisation_energy_eV": 4.52, "bare_electron_affinity_eV": 2.49}, "film": {"formula": "Fe", "space_group": "Im-3m", "lattice_lengths_A": [2.855, 2.855, 2.855], "face": "(110)", "cells_in_the_ending": 1, "outer_planes_before_relaxing": "Fe, Fe at 2.0 Å", "note": "The lattice lengths are the unstrained crystal's, and the bare levels the strained film's.", "bare_work_function_eV": 5.0}, "fit": "12 cells of Fe(110) on 2 of Sm₂O₂Te(103), with [1-10] along [010], in 69.6 Å² and 142 atoms; the film is strained by +1.8% and −1.1% in the plane and −0.4% along its normal", "values": {"electron_barrier_eV": 0.41, "hole_barrier_eV": 1.61, "work_of_separation_J_per_m2": 1.74, "shortest_distance_across_A": 2.2, "interface_dipole_eV": 2.1}, "standard_errors": {}, "definitions": {"electron_barrier_eV": "The substrate's conduction edge less the Fermi level.", "hole_barrier_eV": "The Fermi level less the substrate's valence edge.", "work_of_separation_J_per_m2": "The energy to part the interface into two relaxed slabs, with the film still strained.", "shortest_distance_across_A": "The shortest distance between an atom of the substrate and one of the film.", "interface_dipole_eV": "How far joining raises the film's levels against the substrate's, from where a common vacuum level puts them."}, "search": ["the learned potential PET-MAD, with D3's dispersion, relaxed 32 placings, and has a work of separation of 2.18 J/m² for this one", "Sm₂O₂Te ends, before relaxing and in one cell of its face, in O, Sm₂Te at 0.7 Å, O at 1.5 Å, O at 2.9 Å", "the potential has no spin, and was given Y in place of Sm and Cr in place of Fe", "in the search, ferromagnetic Fe kept its bulk's structure throughout"], "other_endings": [], "bonding": "shortest distance across 2.20 Å (Fe–O, the film's atom first); contacts within 1.17 times their covalent radii and 0.7 Å of both atoms' shortest: Fe–O 5.7 per nm² at 2.20 Å, Fe–Te 8.6 per nm² at 2.79–2.83 Å, Fe–Sm 11.5 per nm² at 2.90–3.17 Å", "structure": {"cell_A": [[3.991, 0.0, 0.0], [0.0, 17.437, 0.0], [0.0, 0.0, 44.8]], "symbols": "O Sm Te Sm O O Sm Te Sm O O Sm Te Sm O O Sm Te Sm O O Sm Te Sm O O Sm Te Sm O O Sm Te Sm O O Sm Te Sm O O Sm Te Sm O O Sm Te Sm O O Sm Te Sm O O Sm Te Sm O O Sm Te Sm O O Sm Te Sm O Fe Fe Fe Fe Fe Fe Fe Fe Fe Fe Fe Fe Fe Fe Fe Fe Fe Fe Fe Fe Fe Fe Fe Fe Fe Fe Fe Fe Fe Fe Fe Fe Fe Fe Fe Fe Fe Fe Fe Fe Fe Fe Fe Fe Fe Fe Fe Fe Fe Fe Fe Fe Fe Fe Fe Fe Fe Fe Fe Fe Fe Fe Fe Fe Fe Fe Fe Fe Fe Fe Fe Fe", "substrate_atoms": 70, "positions_from_the_learned_potential_A": [[2.0, 3.95, 7.25], [1.99, 1.82, 7.97], [1.98, 7.8, 7.85], [3.99, 4.7, 7.94], [0.0, 2.62, 8.61], [2.0, 1.35, 10.08], [3.99, 7.88, 10.6], [2.0, 5.0, 10.64], [3.99, 2.07, 10.8], [2.0, 8.67, 11.39], [0.0, 7.29, 12.75], [0.0, 5.09, 13.42], [2.0, 2.25, 13.47], [2.0, 8.12, 13.53], [2.0, 5.92, 14.2], [0.0, 4.55, 15.65], [0.0, 2.35, 16.32], [-0.0, 8.22, 16.37], [2.0, 5.38, 16.43], [2.0, 3.18, 17.1], [0.0, 1.81, 18.55], [2.0, 8.33, 19.22], [-0.0, 5.48, 19.27], [2.0, 2.63, 19.33], [2.0, 0.44, 20.0], [2.0, 7.83, 21.39], [2.0, 5.68, 21.95], [0.03, 2.67, 22.16], [0.01, 8.6, 22.09], [0.01, 6.45, 22.68], [2.0, 5.05, 24.08], [2.01, 2.97, 24.83], [3.48, 0.03, 25.19], [3.96, 5.81, 24.81], [3.99, 3.66, 25.72], [0.0, 12.67, 7.25], [3.99, 10.54, 7.97], [3.98, 16.52, 7.85], [1.99, 13.41, 7.94], [2.0, 11.34, 8.61], [3.99, 10.07, 10.08], [1.99, 16.6, 10.6], [0.01, 13.72, 10.64], [1.99, 10.79, 10.8], [3.99, 17.39, 11.39], [2.0, 16.01, 12.75], [2.0, 13.81, 13.42], [-0.0, 10.96, 13.47], [3.99, 16.83, 13.53], [-0.0, 14.64, 14.2], [2.0, 13.27, 15.65], [2.0, 11.07, 16.32], [2.0, 16.94, 16.37], [3.99, 14.09, 16.43], [-0.0, 11.9, 17.1], [2.0, 10.53, 18.55], [0.0, 17.05, 19.22], [2.0, 14.2, 19.27], [3.99, 11.35, 19.33], [-0.0, 9.16, 20.0], [3.99, 16.55, 21.39], [0.0, 14.4, 21.96], [1.96, 11.39, 22.16], [1.99, 17.32, 22.09], [1.99, 15.17, 22.68], [0.01, 13.77, 24.08], [3.98, 11.69, 24.83], [2.51, 8.75, 25.19], [2.03, 14.52, 24.81], [2.0, 12.37, 25.72], [2.99, 8.74, 37.55], [2.99, 7.28, 35.54], [2.99, 8.74, 33.53], [2.99, 7.28, 31.52], [2.99, 8.74, 29.51], [2.99, 7.28, 27.5], [1.0, 10.19, 37.55], [1.0, 8.74, 35.54], [1.0, 10.19, 33.53], [1.0, 8.74, 31.52], [1.0, 10.19, 29.51], [1.0, 8.74, 27.5], [2.99, 11.64, 37.55], [2.99, 10.19, 35.54], [2.99, 11.64, 33.53], [2.99, 10.19, 31.52], [2.99, 11.64, 29.51], [2.99, 10.19, 27.5], [1.0, 13.1, 37.55], [1.0, 11.64, 35.54], [1.0, 13.1, 33.53], [1.0, 11.64, 31.52], [1.0, 13.1, 29.51], [1.0, 11.64, 27.5], [2.99, 14.55, 37.55], [2.99, 13.1, 35.54], [2.99, 14.55, 33.53], [2.99, 13.1, 31.52], [2.99, 14.55, 29.51], [2.99, 13.1, 27.5], [1.0, 16.0, 37.55], [1.0, 14.55, 35.54], [1.0, 16.0, 33.53], [1.0, 14.55, 31.52], [1.0, 16.0, 29.51], [1.0, 14.55, 27.5], [2.99, 0.02, 37.55], [2.99, 16.0, 35.54], [2.99, 0.02, 33.53], [2.99, 16.0, 31.52], [2.99, 0.02, 29.51], [2.99, 16.0, 27.5], [1.0, 1.47, 37.55], [1.0, 0.02, 35.54], [1.0, 1.47, 33.53], [1.0, 0.02, 31.52], [1.0, 1.47, 29.51], [1.0, 0.02, 27.5], [2.99, 2.92, 37.55], [2.99, 1.47, 35.54], [2.99, 2.92, 33.53], [2.99, 1.47, 31.52], [2.99, 2.92, 29.51], [2.99, 1.47, 27.5], [1.0, 4.38, 37.55], [1.0, 2.92, 35.54], [1.0, 4.38, 33.53], [1.0, 2.92, 31.52], [1.0, 4.38, 29.51], [1.0, 2.92, 27.5], [2.99, 5.83, 37.55], [2.99, 4.38, 35.54], [2.99, 5.83, 33.53], [2.99, 4.38, 31.52], [2.99, 5.83, 29.51], [2.99, 4.38, 27.5], [1.0, 7.28, 37.55], [1.0, 5.83, 35.54], [1.0, 7.28, 33.53], [1.0, 5.83, 31.52], [1.0, 7.28, 29.51], [1.0, 5.83, 27.5]], "relaxed_positions_A": [[2.0, 3.95, 7.25], [1.99, 1.82, 7.97], [1.98, 7.8, 7.85], [3.99, 4.7, 7.94], [0.0, 2.62, 8.61], [2.0, 1.35, 10.08], [3.99, 7.88, 10.6], [2.0, 5.0, 10.64], [3.99, 2.07, 10.8], [2.0, 8.67, 11.39], [0.0, 7.29, 12.75], [0.0, 5.09, 13.42], [2.0, 2.25, 13.47], [2.0, 8.12, 13.53], [2.0, 5.92, 14.2], [0.0, 4.55, 15.65], [0.0, 2.35, 16.32], [0.0, 8.22, 16.37], [2.0, 5.38, 16.43], [2.0, 3.18, 17.1], [0.0, 1.81, 18.55], [2.0, 8.33, 19.22], [0.0, 5.48, 19.27], [2.0, 2.63, 19.33], [2.0, 0.44, 20.0], [2.02, 7.81, 21.45], [2.05, 5.6, 22.09], [0.04, 2.7, 22.21], [0.03, 8.62, 22.22], [0.06, 6.44, 22.85], [2.07, 5.02, 24.28], [1.96, 2.86, 25.02], [3.43, -0.01, 25.33], [4.08, 5.83, 25.1], [3.95, 3.6, 25.89], [0.0, 12.67, 7.25], [3.99, 10.54, 7.97], [3.98, 16.52, 7.85], [1.99, 13.41, 7.94], [2.0, 11.34, 8.61], [3.99, 10.07, 10.08], [1.99, 16.6, 10.6], [0.01, 13.72, 10.64], [1.99, 10.79, 10.8], [3.99, 17.39, 11.39], [2.0, 16.01, 12.75], [2.0, 13.81, 13.42], [0.0, 10.96, 13.47], [3.99, 16.83, 13.53], [0.0, 14.64, 14.2], [2.0, 13.27, 15.65], [2.0, 11.07, 16.32], [2.0, 16.94, 16.37], [3.99, 14.09, 16.43], [0.0, 11.9, 17.1], [2.0, 10.53, 18.55], [0.0, 17.05, 19.22], [2.0, 14.2, 19.27], [3.99, 11.35, 19.33], [0.0, 9.16, 20.0], [3.96, 16.53, 21.45], [-0.05, 14.31, 22.09], [1.95, 11.42, 22.21], [1.97, 17.34, 22.22], [1.94, 15.16, 22.85], [-0.07, 13.74, 24.28], [4.02, 11.58, 25.02], [2.55, 8.71, 25.32], [1.91, 14.54, 25.1], [2.03, 12.31, 25.89], [2.99, 8.75, 37.76], [2.99, 7.3, 35.75], [2.99, 8.75, 33.73], [2.99, 7.31, 31.74], [2.98, 8.75, 29.69], [2.96, 7.24, 27.7], [1.0, 10.21, 37.76], [1.0, 8.75, 35.75], [1.0, 10.21, 33.73], [0.99, 8.76, 31.73], [0.99, 10.19, 29.7], [0.95, 8.72, 27.61], [2.99, 11.66, 37.76], [2.99, 10.21, 35.75], [2.99, 11.66, 33.73], [2.99, 10.2, 31.72], [3.0, 11.65, 29.71], [3.01, 10.2, 27.69], [1.0, 13.11, 37.76], [1.0, 11.66, 35.75], [1.0, 13.11, 33.73], [1.0, 11.64, 31.73], [1.0, 13.1, 29.77], [1.0, 11.71, 27.74], [2.99, 14.57, 37.76], [2.99, 13.11, 35.75], [2.99, 14.57, 33.73], [2.99, 13.1, 31.74], [3.0, 14.56, 29.75], [3.0, 13.13, 27.69], [1.0, 16.02, 37.76], [1.0, 14.57, 35.75], [1.0, 16.02, 33.73], [1.0, 14.57, 31.75], [1.01, 16.05, 29.75], [0.97, 14.59, 27.9], [2.99, 0.03, 37.76], [2.99, 16.02, 35.75], [2.99, 0.03, 33.73], [3.0, 16.03, 31.74], [3.0, 0.04, 29.69], [3.02, 15.96, 27.7], [1.0, 1.49, 37.76], [1.0, 0.03, 35.75], [1.0, 1.49, 33.73], [1.0, 0.05, 31.73], [1.0, 1.47, 29.7], [1.04, 0.0, 27.61], [2.99, 2.94, 37.76], [2.99, 1.49, 35.75], [2.99, 2.94, 33.73], [3.0, 1.48, 31.72], [2.99, 2.93, 29.71], [2.97, 1.49, 27.69], [1.0, 4.39, 37.76], [1.0, 2.94, 35.75], [1.0, 4.39, 33.73], [1.0, 2.92, 31.73], [0.99, 4.38, 29.77], [0.99, 2.99, 27.74], [2.99, 5.85, 37.76], [2.99, 4.39, 35.75], [2.99, 5.85, 33.73], [2.99, 4.39, 31.74], [2.98, 5.84, 29.75], [2.98, 4.41, 27.69], [1.0, 7.3, 37.76], [1.0, 5.85, 35.75], [1.0, 7.3, 33.73], [0.99, 5.85, 31.75], [0.98, 7.33, 29.75], [1.02, 5.87, 27.9]], "largest_force_eV_per_A": 0.061}, "run_times": ["structure search with the learned potential PET-MAD and D3 (142 atoms): 183 s on 16 vCPUs (AMD EPYC).", "r²SCAN+rVV10 potentials and edges of a bulk crystal in our DFT code (5 atoms): 14 s on 16 vCPUs (Intel Xeon).", "HSE06 band edges of a bulk crystal in our DFT code (5 atoms): 119 s on 16 vCPUs (AMD EPYC).", "r²SCAN+rVV10 relaxation of a slab in our DFT code, 3 runs (70 to 142 atoms): 37 to 3,028 s each on 16 vCPUs (AMD EPYC).", "r²SCAN+rVV10 single point of a slab in our DFT code (142 atoms): 505 s on 60 vCPUs (Intel Xeon).", "r²SCAN+rVV10 single point of a slab in our DFT code, 2 runs (70 to 72 atoms): 21 to 82 s each on 16 vCPUs (AMD EPYC)."]}